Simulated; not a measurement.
{"reaction": "RhCl(PF3)2 + H2O2 → Rh(OOH)(PF3)2 + HCl", "what": "Protolysis in the gas: the OOH of H2O2 takes the place of Cl on Rh, and that leaves with its H.", "about": "One reaction of two uncharged molecules in the gas. The first is a precursor for atomic layer or chemical vapour deposition, a fragment of one or the product of its earlier exchanges, and the other a co-reactant, etchant, by-product or radical that it may meet. Such reactions run where doses overlap, and are only analogues of those on a surface. The reaction was listed by rule, so the same pair may react faster in another way, and its molecules may never have been made. Each is taken as a monomer, though some, such as BH3 and many of Al's, dimerise. Formulas show which atoms are joined, and no multiple bonds.", "method": {"program": "PySCF 2.15.1, in Gaussian basis sets with density fitting. Elements beyond Kr have scalar-relativistic core potentials, and lighter ones no relativity.", "search": "The learned potential OrbMol-v2 searched each molecule's shapes, conformers and spins. It sought the path from random guesses with the bonds half made, and by drawing the free molecules together, and followed each saddle down on both sides. Isomers of one complex are taken to interconvert freely.", "structures": "The lowest few forms of each molecule and the lowest path's saddles were relaxed in ωB97X-D3(BJ), in def2-TZVP with def2-SVP on C and H. So were that path's intermediates, and the reactants' complex and the deepest one where the potential binds them by over 34 kJ/mol, in one whole spin. That functional also gave the harmonic vibrations (by finite differences), the dipoles, the Mayer bond orders and the Hirshfeld charges, whose free atoms are spherical, spin-restricted Hartree–Fock ones.", "energies": "Single points on those structures in def2-TZVPD, with no counterpoise correction. ωB97M-V is the main method, and each molecule has the spin that is lowest in it. Open shells are unrestricted, and so is a singlet saddle, pair's complex or molecule with a partly filled d shell, where ωB97X-D3(BJ) finds that lower. Those states were tested for stability only in that functional, from which the others start. The d⁰ molecules of Cr, Ru and Os were tested too, unless a doubt says otherwise, but are taken as open shells only where all four functionals prefer that by 8 kJ/mol or more, since exact exchange favours it. Other singlet molecules are restricted and untested. r²SCAN has no exact exchange, and usually puts barriers too low. Spin–orbit coupling is left out, but for the levels of free O, OH and halogen atoms, which are from separate first-order PBE0 runs in our DFT code.", "CCSD(T)": "On restricted Hartree–Fock orbitals with a frozen core, in def2-TZVPP, plus MP2's change on going to def2-QZVPP. It isn't extrapolated to a complete basis. Transition metals' outer s and p shells, and the d shells of Ga to Br and In to I, are correlated in these valence bases with no counterpoise correction, which overbinds their saddles and complexes (by up to 26 kJ/mol, or 39%, in a few tests in MP2).", "thermal_terms": "Ideal gases at 1 bar, of rigid rotors with unscaled harmonic vibrations, each in one conformer. The entropy of modes under about 100 cm⁻¹ is damped by Grimme's formula. All the methods share these terms.", "rates": "Transition-state theory from the free reactants over each saddle, with Eckart's tunnelling. That is in series with their meeting, as hard spheres 5 Å across, and with the products' parting, by detailed balance with such a meeting (or for a single product, with its falling apart at kT/h). They're forward rates, in the limit of high pressure, with any complex in a steady state. An error of 10 kJ/mol changes one eightfold at 300 °C. The shared entropies' error can be tenfold too, and isn't in the spread."}, "known_errors": ["Against measurements on small molecules, ωB97M-V missed three of our five marks. Its reaction enthalpies are off by 7 kJ/mol on average (8%) in 27 cases with no transition metal, which passed, and by 20 (24%) in 14 with one, which missed. Its 16 rates of abstraction are off threefold on average, which passed. Its 12 other rates are off twentyfold, and their changes between like cases by 106%, which missed. The worst are its only two of transition metals: Ti(NMe2)4 with NH3 is ten million times too slow, for no known reason, and Fe(CO)4 with H2, which changes spin, 20,000 times too fast. Its 20 activation energies are off by 7 kJ/mol (42%), which missed. In that order CCSD(T), which lacks that Ti case, is off by 6%, 16%, elevenfold, eightfold and 21%. Four more cases have no calculated rate. Nearly all the rates are of silanes and germanes, and none is of Mo, W, Ru, Rh or Ir, nor of an exchange between centres, a silylation, an addition to an oxo or a transfer of O.", "In 47 random cases with a rate, most of them small, a separate search from other random starts gave one over ten times higher in 1 (2%), by 300,000 times, and over ten times lower in 2.", "DFT refines only the potential's lowest saddle for a stage, unless that fails. "], "molecules": {"RhCl(PF3)2": {"spin": "singlet", "reacting_bonds": ["Rh–Cl 2.26 Å, order 0.86"], "charges_e": ["Rh +0.13"], "dipole_D": 2.99, "symmetry_number": 1}, "H2O2": {"spin": "singlet", "reacting_bonds": ["H–O 0.97 Å, order 0.98"], "dipole_D": 1.85, "symmetry_number": 2}, "Rh(OOH)(PF3)2": {"spin": "singlet", "reacting_bonds": ["Rh–O 1.98 Å, order 0.59; summed over that group's 2 donor atoms, 0.95"], "charges_e": ["Rh +0.11"], "dipole_D": 2.0, "symmetry_number": 1}, "HCl": {"spin": "singlet", "reacting_bonds": ["H–Cl 1.28 Å, order 0.99"], "dipole_D": 1.26, "symmetry_number": 1}}, "reaction_enthalpy_at_298_K_kJ_mol": {"ωB97M-V": 26.9, "PW6B95-D3(BJ)": 26.0, "PBE0-D3(BJ)": 29.0, "r²SCAN-D4": 9.3, "CCSD(T)": 17.6, "range": "19.7 kJ/mol, 91% of their mean size", "signs": "agree"}, "of_which_zero_point_kJ_mol": -8.0, "reaction_entropy_at_298_K_J_mol_K": -26.9, "ωB97M-V_reaction_free_energy_at_1_bar_kJ_mol": {"100 °C": 36.9, "200 °C": 39.3, "300 °C": 41.5, "400 °C": 43.6}, "paths": [{"whole_spin": "singlet", "tries": 72, "path": "The lowest found. A lower one may exist.", "stages": [{"no_barrier": "On the potential the free products can fall together into the reactants' complex with no barrier. ωB97X-D3(BJ) single points at 27 places on that approach, from +3 to -146 kJ/mol over those molecules in their lowest spins, show none over 4 kJ/mol, though one between two of them wouldn't show, and that functional and basis tend to bind more than ωB97M-V does."}], "lowest_complexes_found": [{"what": "the reactants' complex", "enthalpy_over_the_free_reactants_at_298_K_kJ_mol": {"ωB97M-V": -102.6, "PW6B95-D3(BJ)": -94.2, "PBE0-D3(BJ)": -97.3, "r²SCAN-D4": -104.0, "range": "9.8 kJ/mol, 10% of their mean size", "signs": "agree"}, "entropy_at_298_K_J_mol_K": -167.1, "parting": ["Rh–Cl 2.33 Å, order 0.70", "H–O 0.99 Å, order 0.90"], "forming": ["Rh–O 2.19 Å, order 0.29; summed over that group's 2 donor atoms, 0.33", "H–Cl 2.14 Å, order 0.12"], "charge_on_the_first_reactants_atoms_e": -0.1}]}], "rates": {"no_saddle": "The methods enter only by the reaction's free energy, so their agreement says nothing of the rate's error.", "°C": [100, 200, 300, 400], "log10_rate_constant_cm3_per_molecule_and_s": {"ωB97M-V": [-14.6, -13.7, -13.1, -12.7], "PW6B95-D3(BJ)": [-14.4, -13.6, -13.0, -12.6], "PBE0-D3(BJ)": [-14.9, -13.9, -13.3, -12.8], "r²SCAN-D4": [-12.1, -11.8, -11.5, -11.3], "CCSD(T)": [-13.3, -12.7, -12.3, -12.0], "range": [2.8, 2.1, 1.8, 1.5]}, "ωB97M-V_log10_chance_per_collision": [-5.2, -4.4, -3.8, -3.4], "ωB97M-V_limited_at_300_°C_by": "the products' parting, so this is only a ceiling, and the need to line up can make the real rate far lower"}, "run_times": ["search over shapes, conformers and spins, with the learned potential OrbMol-v2, 4 runs (2 to 12 atoms): 10 to 41 s each on 4 vCPUs (AMD EPYC, Intel Xeon).", "ωB97X-D3(BJ) relaxations and vibrations, and single points in four functionals, in PySCF, 2 runs (10 to 12 atoms): 1,721 to 2,031 s each on 16 vCPUs (AMD EPYC).", "ωB97X-D3(BJ) relaxations and vibrations, and single points in four functionals, in PySCF, 2 runs (2 to 4 atoms): 8 to 23 s each on 4 vCPUs (AMD EPYC).", "search for a reaction's path, with the learned potential OrbMol-v2 (14 atoms): 357 s on 16 vCPUs (AMD EPYC).", "ωB97X-D3(BJ) single points along a path, in PySCF (14 atoms): 2,024 s on 16 vCPUs (AMD EPYC).", "ωB97X-D3(BJ) relaxation of a complex, its vibrations, and single points in four functionals, in PySCF (14 atoms): 3,073 s on 16 vCPUs (AMD EPYC).", "CCSD(T) in a triple-zeta basis, and MP2 in that and a quadruple-zeta one, in PySCF, 2 runs (10 to 12 atoms): 4,893 to 5,859 s each on 32 vCPUs (Intel Xeon).", "CCSD(T) in a triple-zeta basis, and MP2 in that and a quadruple-zeta one, in PySCF, 2 runs (2 to 4 atoms): 4 to 10 s each on 4 vCPUs (AMD EPYC)."]}